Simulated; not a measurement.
{"material": "Cmcm CaTi₂O₄(001) on Fdd2 Au₂O₃(100)", "family": "metals on semiconductors and insulators", "design": {"substrate": "Au2O3", "film": "CaTi2O4", "fit": 1}, "method": "One abrupt interface between two stoichiometric slabs in vacuum, at 0 K, with the film strained to the substrate. Indices are on the axes of each space group's standard setting. Each crystal was relaxed beforehand in r²SCAN+rVV10 in VASP. The learned potential PET-MAD ranked its faces and endings, and with D3 chose the arrangement, and but for magnetic metals and some other magnets set the film's thinning and inner displacements and each slab's far face, which DFT holds as they are. r²SCAN+rVV10 in our DFT code (PAW, 480 eV, dipole correction) relaxed up to 6 Å on each side of the interface, and the same atoms of each slab alone, for up to three pairs of endings. The values are those of the pair with the highest work of separation less the cost of its two cuts, which is the potential's less what the bare slabs gain in DFT. Band edges are those of the unstrained bulk crystals in HSE06, plus any spin–orbit shift from r²SCAN in VASP, lined up by the atoms' potentials in each slab's middle, and followed to the interface along any field there.", "check_against_measurements": {"summary": "The barriers were compared with published measurements on 249 pairs, whatever face was measured and with a pair's two barriers related by its measured gap, and were 0.45 eV off for electrons and 0.53 for holes (root mean square), with the largest misses on wide gaps. Their differences between two substrates under one metal beat predicting none, though for electrons only narrowly without the gaps of over 5 eV, but those between two metals on one substrate didn't: they were 0.44 eV off against 0.38, though 70% of those measured at 0.2 eV or more had the right sign. The works were compared with those of 62 pairs, mostly from liquid drops on ceramics or glass and then raised by 28% (the median by which the solid metals' calculated surface energies exceed their liquids' measured surface tensions), and were 0.76 J/m² too high on average, most of all on nitrides, SiC and diamond, and their differences were worse than predicting none (1.04 against 0.54 J/m²). The dipole is unchecked. Where two metals' barriers were calculated to differ by 0.65 eV or more, the measured difference was typically a third of that, so a ranking of metals is the calculation's, and may not hold in real contacts. The 25 electron barriers that were calculated at 0.6 eV or less, with 1.5 eV or more for holes, were 0.5 eV too low on average. About a fifth of the library was added after this comparison: most of its magnets, ordered alloys and semimetals, every crystal of over 24 atoms, and those with Pr, Nd or a noble gas. Eleven electron barriers with those metals, seven of them Cr's, were then 0.77 eV off, or 0.43 without Cr on BN, which was 2.2 eV too low. Three more were stopped unfinished.", "properties": {"electron barrier": {"bar": "missed, with an error in a change of substrate of 0.63 eV, against a bar of 0.40 and 1.31 for predicting no change", "least_change_taken_as_resolved": "0.65 eV"}, "hole barrier": {"bar": "missed, with an error in a change of substrate of 0.80 eV, against a bar of 0.40 and 1.71 for predicting no change", "least_change_taken_as_resolved": "0.8 eV"}}, "failed": {"a barrier's change between two metals on one substrate": "an error of 0.44 eV, against a bar of 0.40 and 0.38 for predicting no change", "work of separation": "an error in a change of 1.04 J/m², against a bar of 0.45 and 0.54 for predicting no change"}}, "known_limit": "Against measurements of liquid metals on crystals with a gap, this method's works of separation did worse than predicting no change. They are those of ideal, clean faces, and can be many times the measured ones, above all on diamond, SiC and nitrides. Our DFT code often warns that a k-mesh, which is shifted off Γ, lacks the crystal's symmetry. For 107 bulk crystals with that warning, the HSE06 gaps were within 0.1 eV of VASP's. Its effect on the slabs is untested.", "warnings": ["Nothing tests how far the two crystals would react in time, or whether this interface could be grown. Other faces, endings or oxygen contents can give very different values."], "caution": "Some of these results are doubtful; see the notes after them.", "substrate": {"formula": "Au2O3", "space_group": "Fdd2", "lattice_lengths_A": [10.542, 12.862, 3.847], "face": "(100)", "cells_in_the_ending": 1, "outer_planes_before_relaxing": "Au, O₂ at 1.1 Å, O at 1.4 Å, Au₂ at 2.6 Å (the cut goes through a plane of Au₂, and leaves it partly filled, with Au)", "on_the_relaxed_bare_face": "each element's outermost atom lies at a depth of 0.0 Å for O and 1.0 Å for Au", "hse06_gap_eV": 2.5, "r2scan_rvv10_gap_without_spin_orbit_coupling_eV": 1.28, "spin_orbit_coupling_included": true, "bare_ionisation_energy_eV": 8.11, "bare_electron_affinity_eV": 5.61}, "film": {"formula": "CaTi2O4", "space_group": "Cmcm", "lattice_lengths_A": [3.07, 9.7, 10.027], "face": "(001)", "cells_in_the_ending": 1, "outer_planes_before_relaxing": "CaO, O at 1.4 Å, Ti at 1.9 Å, O at 2.5 Å", "on_the_relaxed_bare_face": "each element's outermost atom lies at a depth of 0.0 Å for Ca, 0.1 Å for O and 1.7 Å for Ti", "note": "The lattice lengths are the unstrained crystal's, and the bare levels the strained film's.", "bare_work_function_eV": 2.82}, "fit": "5 cells of CaTi₂O₄(001) on 3 of Au₂O₃(100), with [3-10] along [011], in 74.2 Å² and 240 atoms; the film is strained by +2.1% and −2.4% in the plane and +0.1% along its normal", "values": {"electron_barrier_eV": 1.14, "hole_barrier_eV": 1.36, "work_of_separation_J_per_m2": 4.31, "shortest_distance_across_A": 2.18, "interface_dipole_eV": -3.92}, "standard_errors": {}, "definitions": {"electron_barrier_eV": "The substrate's conduction edge less the Fermi level.", "hole_barrier_eV": "The Fermi level less the substrate's valence edge.", "work_of_separation_J_per_m2": "The energy to part the interface into two relaxed slabs, with the film still strained.", "shortest_distance_across_A": "The shortest distance between an atom of the substrate and one of the film.", "interface_dipole_eV": "How far joining raises the film's levels against the substrate's, from where a common vacuum level puts them."}, "search": ["the learned potential PET-MAD, with D3's dispersion, relaxed 32 placings of 2 pairs of endings, and has a work of separation of 4.17 J/m² for this one", "Au₂O₃ ends, before relaxing and in one cell of its face, in Au, O₂ at 1.1 Å, O at 1.4 Å, Au₂ at 2.6 Å (the cut goes through a plane of Au₂, and leaves it partly filled, with Au)", "CaTi₂O₄ ends, before relaxing and in one cell of its face, in CaO, O at 1.4 Å, Ti at 1.9 Å, O at 2.5 Å"], "other_endings": ["in the same DFT with CaTi₂O₄ ending in O, Ti at 0.4 Å, O at 1.1 Å, Ti at 1.7 Å, which ranks 0.66 J/m² behind: electron barrier 1.26 eV, hole barrier 1.24 eV, dipole −3.98 eV and work of separation 3.63 J/m², with a bare work function of 2.88 eV for CaTi₂O₄ and Ti–O nearest across (its joined cell's furthest atom, of O, moved 2.19 Å; less sure, for states deep in a bare slab's gap, a rearranged joined cell, a rearranged bare slab and the start of a reaction or of mixing)"], "bonding": "shortest distance across 2.18 Å (Ca–O, the film's atom first); contacts within 1.17 times their covalent radii and 0.7 Å of both atoms' shortest: Ca–O 17.5 per nm² at 2.18–2.72 Å, Ca–Au 2.7 per nm² at 2.64–2.93 Å", "structure": {"cell_A": [[-1.923, 6.431, 0.0], [-11.54, 0.0, 0.0], [0.0, 0.0, 51.84]], "symbols": "Au O O O Au Au O O O Au Au O O O Au Au O O O Au Au O O O Au Au O O O Au Au O O O Au Au O O O Au Au O O O Au Au O O O Au Au O O O Au Au O O O Au Au O O O Au Au O O O Au Au O O O Au Au O O O Au Au O O O Au Au O O O Au Au O O O Au Au O O O Au Au O O O Au Au O O O Au Au O O O Au Au O O O Au Au O O O Au Au O O O Au Au O O O Au O Ti O Ti O Ca O O Ti O Ti O Ca O O Ti O Ti O Ca O O Ti O Ti O Ca O O Ti O Ti O Ca O O Ti O Ti O Ca O O Ti O Ti O Ca O O Ti O Ti O Ca O O Ti O Ti O Ca O O Ti O Ti O Ca O O Ti O Ti O Ca O O Ti O Ti O Ca O O Ti O Ti O Ca O O Ti O Ti O Ca O O Ti O Ti O Ca O", "substrate_atoms": 135, "positions_from_the_learned_potential_A": [[-3.45, 2.21, 6.76], [-3.22, 4.19, 6.97], [-7.5, 0.24, 7.11], [-5.37, 2.2, 7.31], [-5.73, 3.92, 8.44], [-4.93, 0.56, 8.57], [-2.4, 5.42, 9.63], [-4.51, 3.25, 9.86], [-6.3, 1.06, 10.05], [-4.85, 5.86, 11.09], [-5.78, 2.64, 11.23], [-5.29, 4.27, 12.28], [-5.51, 0.0, 12.47], [-3.36, 2.16, 12.67], [-3.87, 3.8, 13.71], [-6.75, 0.59, 13.88], [-4.33, 5.37, 14.92], [-6.47, 3.22, 15.11], [-4.33, 1.06, 15.3], [-2.91, 5.84, 16.34], [-3.87, 2.63, 16.51], [-3.36, 4.27, 17.55], [-7.43, 0.0, 17.75], [-5.29, 2.16, 17.94], [-5.79, 3.8, 18.98], [-4.83, 0.59, 19.15], [-2.4, 5.37, 20.19], [-4.55, 3.22, 20.38], [-6.25, 1.06, 20.57], [-4.83, 5.84, 21.62], [-5.79, 2.63, 21.78], [-5.29, 4.27, 22.82], [-5.51, 0.0, 23.02], [-3.36, 2.16, 23.21], [-3.84, 3.81, 24.24], [-6.78, 0.59, 24.41], [-4.24, 5.39, 25.47], [-6.58, 3.27, 25.73], [-4.2, 0.96, 25.9], [-2.84, 5.84, 26.88], [-3.62, 2.5, 26.99], [-3.14, 4.17, 28.03], [-9.7, 6.27, 28.82], [-4.8, 1.84, 28.46], [-5.45, 3.65, 29.0], [-11.14, 2.21, 6.76], [-10.92, 4.19, 6.97], [-3.65, 0.24, 7.11], [-1.53, 2.2, 7.31], [-1.89, 3.92, 8.44], [-1.09, 0.56, 8.57], [-10.1, 5.42, 9.63], [-12.2, 3.25, 9.86], [-2.45, 1.06, 10.05], [-12.54, 5.86, 11.09], [-1.94, 2.64, 11.23], [-1.44, 4.27, 12.28], [-1.66, 0.0, 12.47], [-11.06, 2.16, 12.67], [-11.56, 3.8, 13.71], [-2.91, 0.59, 13.88], [-12.02, 5.37, 14.92], [-2.62, 3.22, 15.11], [-0.48, 1.06, 15.3], [-10.6, 5.84, 16.34], [-11.56, 2.63, 16.51], [-11.06, 4.27, 17.55], [-3.59, 0.0, 17.75], [-1.44, 2.16, 17.94], [-1.94, 3.8, 18.98], [-0.98, 0.59, 19.15], [-10.1, 5.37, 20.19], [-12.24, 3.22, 20.38], [-2.4, 1.06, 20.57], [-12.52, 5.84, 21.62], [-1.94, 2.63, 21.78], [-1.44, 4.27, 22.82], [-1.66, 0.0, 23.02], [-11.06, 2.16, 23.21], [-11.58, 3.79, 24.27], [-2.88, 0.58, 24.41], [-12.03, 5.37, 25.45], [-2.5, 3.24, 25.55], [-0.4, 1.05, 25.91], [-10.7, 5.74, 26.99], [-11.42, 2.69, 27.26], [-11.3, 4.55, 30.1], [-5.65, 5.48, 29.94], [-0.98, 2.27, 29.17], [-1.38, 4.24, 28.98], [-7.29, 2.21, 6.76], [-7.07, 4.19, 6.97], [-11.35, 0.24, 7.11], [-9.22, 2.2, 7.31], [-9.58, 3.92, 8.44], [-8.78, 0.56, 8.57], [-6.25, 5.42, 9.63], [-8.35, 3.25, 9.86], [-10.14, 1.06, 10.05], [-8.7, 5.86, 11.09], [-9.63, 2.64, 11.23], [-9.14, 4.27, 12.28], [-9.36, 0.0, 12.47], [-7.21, 2.16, 12.67], [-7.72, 3.8, 13.71], [-10.6, 0.59, 13.88], [-8.17, 5.37, 14.92], [-10.32, 3.22, 15.11], [-8.17, 1.06, 15.3], [-6.75, 5.84, 16.34], [-7.72, 2.63, 16.51], [-7.21, 4.27, 17.55], [-11.28, 0.0, 17.75], [-9.14, 2.16, 17.94], [-9.64, 3.8, 18.98], [-8.68, 0.59, 19.15], [-6.25, 5.37, 20.19], [-8.39, 3.22, 20.38], [-10.1, 1.06, 20.57], [-8.68, 5.84, 21.62], [-9.64, 2.63, 21.78], [-9.14, 4.27, 22.82], [-9.36, 0.0, 23.02], [-7.21, 2.16, 23.21], [-7.78, 3.8, 24.26], [-10.58, 0.6, 24.43], [-8.4, 5.33, 25.37], [-10.35, 3.26, 25.69], [-8.12, 1.06, 25.92], [-6.87, 5.84, 27.01], [-7.85, 2.63, 27.1], [-7.73, 4.35, 28.17], [-13.28, 6.19, 28.61], [-9.13, 2.3, 28.7], [-9.53, 4.29, 29.04], [-8.43, 2.09, 45.08], [-6.67, 2.79, 44.49], [-4.78, 3.39, 44.01], [-9.45, 2.72, 43.45], [-7.46, 3.26, 42.88], [-7.22, 1.36, 41.5], [-9.95, 3.02, 41.54], [-7.43, 3.25, 40.12], [-9.42, 2.7, 39.7], [-4.71, 3.33, 39.04], [-6.54, 2.68, 38.38], [-8.52, 2.13, 37.96], [-8.7, 4.0, 36.53], [-6.0, 2.36, 36.53], [-8.44, 2.09, 35.17], [-6.58, 2.69, 34.71], [-4.7, 3.29, 34.09], [-9.29, 2.59, 33.23], [-7.45, 3.27, 33.08], [-5.6, 0.27, 29.82], [-9.79, 2.69, 31.61], [-1.89, 3.38, 45.08], [-11.67, 4.07, 44.49], [-9.78, 4.67, 44.01], [-2.91, 4.0, 43.45], [-12.46, 4.55, 42.88], [-12.22, 2.65, 41.5], [-3.41, 4.31, 41.54], [-12.43, 4.54, 40.12], [-2.88, 3.98, 39.7], [-9.71, 4.62, 39.04], [-11.54, 3.97, 38.38], [-1.98, 3.41, 37.96], [-2.16, 5.29, 36.53], [-11.0, 3.65, 36.53], [-1.91, 3.39, 35.18], [-11.57, 4.01, 34.69], [-9.68, 4.53, 34.13], [-2.9, 4.02, 33.31], [-12.49, 4.53, 33.03], [-12.03, 2.82, 31.4], [-3.44, 4.45, 31.74], [-6.89, 4.66, 45.08], [-5.14, 5.36, 44.49], [-3.24, 5.96, 44.01], [-7.92, 5.29, 43.45], [-5.92, 5.83, 42.88], [-5.68, 3.94, 41.5], [-8.41, 5.59, 41.54], [-5.9, 5.82, 40.12], [-7.88, 5.27, 39.7], [-3.17, 5.9, 39.04], [-5.0, 5.25, 38.38], [-6.98, 4.7, 37.96], [-5.24, 0.14, 36.53], [-4.46, 4.93, 36.53], [-6.91, 4.65, 35.2], [-5.02, 5.31, 34.71], [-3.1, 5.9, 34.17], [-7.94, 5.29, 33.34], [-5.93, 5.84, 33.09], [-5.74, 3.99, 31.62], [-8.27, 5.49, 31.71], [-11.89, 5.95, 45.08], [-8.21, 0.21, 44.49], [-6.32, 0.81, 44.01], [-10.99, 0.15, 43.45], [-9.0, 0.69, 42.88], [-10.68, 5.22, 41.5], [-11.48, 0.45, 41.54], [-8.97, 0.68, 40.12], [-10.95, 0.12, 39.7], [-6.25, 0.76, 39.04], [-8.08, 0.11, 38.38], [-11.98, 5.98, 37.96], [-10.24, 1.43, 36.53], [-9.46, 6.22, 36.53], [-11.95, 5.94, 35.16], [-8.12, 0.11, 34.66], [-6.18, 0.75, 34.18], [-10.95, 0.06, 33.25], [-9.02, 0.62, 33.05], [-9.57, 0.62, 30.06], [-11.53, 0.49, 31.65], [-3.42, 0.8, 45.08], [-1.67, 1.5, 44.49], [-11.32, 2.1, 44.01], [-4.45, 1.43, 43.45], [-2.46, 1.98, 42.88], [-2.22, 0.08, 41.5], [-4.95, 1.73, 41.54], [-2.43, 1.97, 40.12], [-4.41, 1.41, 39.7], [-11.25, 2.04, 39.04], [-1.54, 1.39, 38.38], [-3.52, 0.84, 37.96], [-3.7, 2.71, 36.53], [-1.0, 1.08, 36.53], [-3.44, 0.84, 35.17], [-1.57, 1.43, 34.67], [-11.19, 2.04, 34.07], [-4.34, 1.35, 33.21], [-2.45, 2.01, 33.0], [-3.6, 6.27, 30.01], [-5.03, 1.73, 31.72]], "relaxed_positions_A": [[-3.45, 2.21, 6.76], [-3.22, 4.19, 6.97], [-7.5, 0.24, 7.11], [-5.37, 2.2, 7.31], [-5.73, 3.92, 8.44], [-4.93, 0.56, 8.57], [-2.4, 5.42, 9.63], [-4.51, 3.25, 9.86], [-6.3, 1.06, 10.05], [-4.85, 5.86, 11.09], [-5.78, 2.64, 11.23], [-5.29, 4.27, 12.28], [-5.51, 0.0, 12.47], [-3.36, 2.16, 12.67], [-3.87, 3.8, 13.71], [-6.75, 0.59, 13.88], [-4.33, 5.37, 14.92], [-6.47, 3.22, 15.11], [-4.33, 1.06, 15.3], [-2.91, 5.84, 16.34], [-3.87, 2.63, 16.51], [-3.36, 4.27, 17.55], [-7.43, 0.0, 17.75], [-5.29, 2.16, 17.94], [-5.79, 3.8, 18.98], [-4.83, 0.59, 19.15], [-2.4, 5.37, 20.19], [-4.55, 3.22, 20.38], [-6.25, 1.06, 20.57], [-4.83, 5.84, 21.62], [-5.79, 2.63, 21.78], [-5.29, 4.27, 22.82], [-5.51, 0.0, 23.02], [-3.36, 2.16, 23.21], [-3.82, 3.82, 24.23], [-6.78, 0.57, 24.42], [-4.22, 5.41, 25.46], [-6.6, 3.23, 25.72], [-4.15, 0.99, 25.91], [-2.83, 5.87, 26.88], [-3.6, 2.53, 26.99], [-3.16, 4.21, 28.02], [-9.7, 6.21, 28.72], [-4.79, 1.9, 28.45], [-5.42, 3.71, 29.04], [-11.14, 2.21, 6.76], [-10.92, 4.19, 6.97], [-3.65, 0.24, 7.11], [-1.53, 2.2, 7.31], [-1.89, 3.92, 8.44], [-1.09, 0.56, 8.57], [-10.1, 5.42, 9.63], [-12.2, 3.25, 9.86], [-2.45, 1.06, 10.05], [-12.54, 5.86, 11.09], [-1.94, 2.64, 11.23], [-1.44, 4.27, 12.28], [-1.66, 0.0, 12.47], [-11.06, 2.16, 12.67], [-11.56, 3.8, 13.71], [-2.91, 0.59, 13.88], [-12.02, 5.37, 14.92], [-2.62, 3.22, 15.11], [-0.48, 1.06, 15.3], [-10.6, 5.84, 16.34], [-11.56, 2.63, 16.51], [-11.06, 4.27, 17.55], [-3.59, 0.0, 17.75], [-1.44, 2.16, 17.94], [-1.94, 3.8, 18.98], [-0.98, 0.59, 19.15], [-10.1, 5.37, 20.19], [-12.24, 3.22, 20.38], [-2.4, 1.06, 20.57], [-12.52, 5.84, 21.62], [-1.94, 2.63, 21.78], [-1.44, 4.27, 22.82], [-1.66, 0.0, 23.02], [-11.06, 2.16, 23.21], [-11.57, 3.8, 24.24], [-2.86, 0.59, 24.42], [-12.05, 5.36, 25.42], [-2.49, 3.26, 25.54], [-0.36, 1.08, 25.93], [-10.73, 5.69, 26.95], [-11.39, 2.79, 27.21], [-11.28, 4.56, 30.09], [-5.68, 5.54, 29.98], [-0.95, 2.33, 29.09], [-1.39, 4.28, 28.97], [-7.29, 2.21, 6.76], [-7.07, 4.19, 6.97], [-11.35, 0.24, 7.11], [-9.22, 2.2, 7.31], [-9.58, 3.92, 8.44], [-8.78, 0.56, 8.57], [-6.25, 5.42, 9.63], [-8.35, 3.25, 9.86], [-10.14, 1.06, 10.05], [-8.7, 5.86, 11.09], [-9.63, 2.64, 11.23], [-9.14, 4.27, 12.28], [-9.36, 0.0, 12.47], [-7.21, 2.16, 12.67], [-7.72, 3.8, 13.71], [-10.6, 0.59, 13.88], [-8.17, 5.37, 14.92], [-10.32, 3.22, 15.11], [-8.17, 1.06, 15.3], [-6.75, 5.84, 16.34], [-7.72, 2.63, 16.51], [-7.21, 4.27, 17.55], [-11.28, 0.0, 17.75], [-9.14, 2.16, 17.94], [-9.64, 3.8, 18.98], [-8.68, 0.59, 19.15], [-6.25, 5.37, 20.19], [-8.39, 3.22, 20.38], [-10.1, 1.06, 20.57], [-8.68, 5.84, 21.62], [-9.64, 2.63, 21.78], [-9.14, 4.27, 22.82], [-9.36, 0.0, 23.02], [-7.21, 2.16, 23.21], [-7.78, 3.79, 24.26], [-10.57, 0.61, 24.43], [-8.41, 5.31, 25.37], [-10.31, 3.27, 25.63], [-8.12, 1.02, 25.94], [-6.79, 5.82, 26.98], [-7.82, 2.6, 27.11], [-7.66, 4.34, 28.15], [-13.31, 6.24, 28.62], [-9.02, 2.27, 28.77], [-9.48, 4.25, 29.02], [-8.4, 2.11, 45.08], [-6.65, 2.8, 44.49], [-4.76, 3.4, 44.02], [-9.43, 2.74, 43.46], [-7.44, 3.28, 42.88], [-7.2, 1.38, 41.5], [-9.93, 3.04, 41.55], [-7.41, 3.27, 40.13], [-9.4, 2.71, 39.7], [-4.69, 3.35, 39.05], [-6.52, 2.7, 38.39], [-8.5, 2.14, 37.97], [-8.68, 4.02, 36.54], [-5.98, 2.38, 36.54], [-8.43, 2.12, 35.18], [-6.57, 2.7, 34.72], [-4.68, 3.31, 34.1], [-9.27, 2.64, 33.23], [-7.43, 3.29, 33.07], [-5.62, 0.32, 29.77], [-9.82, 2.74, 31.63], [-1.86, 3.39, 45.08], [-11.65, 4.09, 44.49], [-9.76, 4.69, 44.02], [-2.89, 4.02, 43.46], [-12.44, 4.56, 42.88], [-12.2, 2.67, 41.5], [-3.39, 4.32, 41.55], [-12.41, 4.56, 40.13], [-2.86, 4.0, 39.7], [-9.69, 4.63, 39.05], [-11.52, 3.98, 38.39], [-1.96, 3.43, 37.97], [-2.14, 5.3, 36.54], [-10.98, 3.66, 36.54], [-1.89, 3.4, 35.17], [-11.54, 4.05, 34.7], [-9.67, 4.54, 34.15], [-2.87, 4.03, 33.31], [-12.46, 4.54, 33.02], [-12.04, 2.85, 31.36], [-3.44, 4.48, 31.76], [-6.87, 4.68, 45.08], [-5.11, 5.38, 44.49], [-3.22, 5.98, 44.02], [-7.9, 5.31, 43.46], [-5.9, 5.85, 42.88], [-5.66, 3.95, 41.5], [-8.39, 5.61, 41.55], [-5.87, 5.84, 40.13], [-7.86, 5.28, 39.7], [-3.15, 5.92, 39.05], [-4.98, 5.27, 38.39], [-6.96, 4.72, 37.97], [-5.22, 0.16, 36.54], [-4.44, 4.95, 36.54], [-6.89, 4.67, 35.2], [-5.0, 5.33, 34.71], [-3.08, 5.91, 34.18], [-7.95, 5.33, 33.33], [-5.92, 5.86, 33.08], [-5.73, 4.01, 31.64], [-8.33, 5.6, 31.72], [-11.87, 5.97, 45.08], [-8.19, 0.23, 44.49], [-6.3, 0.83, 44.02], [-10.97, 0.16, 43.46], [-8.98, 0.71, 42.88], [-10.66, 5.24, 41.5], [-11.46, 0.46, 41.55], [-8.95, 0.7, 40.13], [-10.93, 0.14, 39.7], [-6.23, 0.78, 39.05], [-8.06, 0.12, 38.39], [-11.96, 6.0, 37.97], [-10.22, 1.45, 36.54], [-9.44, 6.24, 36.54], [-11.94, 5.96, 35.17], [-8.1, 0.13, 34.67], [-6.15, 0.78, 34.19], [-10.94, 0.08, 33.23], [-9.03, 0.66, 33.06], [-9.57, 0.56, 30.0], [-11.53, 0.52, 31.64], [-3.4, 0.82, 45.08], [-1.65, 1.52, 44.49], [-11.3, 2.12, 44.02], [-4.43, 1.45, 43.46], [-2.44, 1.99, 42.88], [-2.2, 0.1, 41.5], [-4.92, 1.75, 41.55], [-2.41, 1.98, 40.13], [-4.39, 1.43, 39.7], [-11.23, 2.06, 39.05], [-1.52, 1.41, 38.39], [-3.5, 0.86, 37.97], [-3.68, 2.73, 36.54], [-0.98, 1.09, 36.54], [-3.43, 0.86, 35.18], [-1.56, 1.43, 34.68], [-11.18, 2.06, 34.1], [-4.33, 1.36, 33.2], [-2.44, 2.03, 33.0], [-3.63, 6.31, 30.0], [-5.02, 1.75, 31.71]], "largest_force_eV_per_A": 0.072}, "notes_on_the_results": {"warnings": ["Alone, the slab of Au₂O₃ has states deep in its gap, as a face that isn't fully reconstructed does. Its bare levels, the dipole and the work may therefore be far from a real surface's, and so may the line-up where the crystals hardly bond.", "The joined cell has rearranged, moving an atom of O in Au₂O₃ by 2.0 Å and an atom of Ca in CaTi₂O₄ by 2.6 Å, and another search could end elsewhere.", "The crystals have begun to react or mix, and the values include that. These atoms have lost at least half of their shortest bonds to their own crystal, and are bonded to the other: 3 Ca of CaTi₂O₄ (from O to O).", "Alone, the slab of Au₂O₃ has rearranged, moving an atom of O by 1.6 Å, much as in the joined cell. Its bare levels are that slab's, and the work is measured against it."]}, "run_times": ["structure search with the learned potential PET-MAD and D3 (240 atoms): 1,094 s on 16 vCPUs (AMD EPYC).", "r²SCAN+rVV10 potentials and edges of a bulk crystal in our DFT code (10 atoms): 10 s on 16 vCPUs (AMD EPYC).", "HSE06 band edges of a bulk crystal in our DFT code (10 atoms): 13 s on 16 vCPUs (AMD EPYC).", "r²SCAN+rVV10 relaxation of a slab in our DFT code, 2 runs (135 to 240 atoms): 798 to 2,683 s each on 16 vCPUs (AMD EPYC).", "r²SCAN+rVV10 single point of a slab in our DFT code (240 atoms): 1,078 s on 60 vCPUs (Intel Xeon).", "r²SCAN+rVV10 single point of a slab in our DFT code (135 atoms): 395 s on 16 vCPUs (Intel Xeon).", "r²SCAN+rVV10 relaxation of a slab in our DFT code, 5 runs (105 to 240 atoms): 358 to 13,807 s each on 16 vCPUs (AMD EPYC, Intel Xeon).", "r²SCAN+rVV10 single point of a slab in our DFT code, 2 runs (105 atoms): 402 to 612 s each on 16 vCPUs (AMD EPYC).", "r²SCAN+rVV10 single point of a slab in our DFT code (240 atoms): 2,258 s on 60 vCPUs (AMD EPYC)."]}